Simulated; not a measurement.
{"formula": "Y6PtSe4", "space_group": "Cmcm", "property": "orbital make-up of the electronic states", "method": {"name": "r²SCAN, with Löwdin's projections of the states", "program": "our DFT code", "known_error": "In our tests on 61 crystals, our DFT code and VASP agreed within 0.05 eV on a centre and 1 point on a share nine times in ten, but another choice of orbitals often changes a share by 10 to 60% of itself, and typically moves a centre by 0.1 eV, or by 0.3 for an early metal's d and 0.7 for a metal's p."}, "notes": ["Our DFT code projects the states on free atoms' orbitals, made orthogonal by Löwdin's method, and our own script averages over energy, so counts and shares are approximate.", "A shell's centre is the mean energy of the middle 80% of its filled states, over all its element's atoms, and its marks are the means around their 10% and 90% points. Its count includes its share of the bonds, so a formally empty shell has one too.", "Energies are from the Fermi level, and states are counted down to −12 eV, or −17 for Y 4d and Se 4p. A shell may have gaps between its marks, so its centre is a mean and needn't be a level. Weight in a distant band can pull a mark far out, and the centre too.", "Densities of states are of both spins, and are converged to about 5%, except beside narrow peaks and in dips. Those at the Fermi level are averaged over about 0.1 eV, so beside a steep edge they take in its tail.", "The rest of the states lies in shells that aren't named, such as most elements' outer s, or in no orbital, as between the atoms. Most metals' empty p shells aren't projected on, so their neighbours' counts and shares take in part of that weight.", "The d shell of Y is wide enough to take in part of the neighbours' states, so its weight in the filled states and at the Fermi level can be too high.", "These states are calculated without spin–orbit coupling, which would split Pt 5d and Se 4p."], "values": {"filled_shells": {"Y 4d": {"electrons_per_atom": 2.1, "centre_eV": -2.98, "lower_mark_eV": null, "upper_mark_eV": -0.3}, "Pt 5d": {"electrons_per_atom": 8.9, "centre_eV": -3.45, "lower_mark_eV": -3.8, "upper_mark_eV": -3.1}, "Se 4p": {"electrons_per_atom": 4.6, "centre_eV": -5.04, "lower_mark_eV": -6.2, "upper_mark_eV": -4.0}}, "states_at_the_fermi_level_per_eV_per_atom": 0.41, "mean_states_per_eV_per_atom_in_ranges_from_the_fermi_level": {"−1.5 to 0 eV": 0.48, "−0.3 to 0 eV": 0.46, "0 to 0.3 eV": 0.57, "0 to 1.5 eV": 0.69}, "shares_at_the_fermi_level_percent": {"Y 4d": 78, "Se 4p": 5, "Pt 5d": 4, "the rest": 13}, "states_at_the_fermi_level_per_eV_per_atom_of_its_element": {"Y 4d": 0.59, "Pt 5d": 0.16, "Se 4p": 0.061}}, "structure": {"cell": {"a": 3.959, "b": 13.34, "c": 20.759}, "sites": [["Y", "4a", 0, 0, 0], ["Y", "4c", 0, 0.1758, 0.25], ["Y", "8f", 0, 0.2719, 0.595], ["Y", "8f", 0, 0.4363, 0.1694], ["Pt", "4c", 0, 0.8315, 0.25], ["Se", "8f", 0, 0.082, 0.1249], ["Se", "8f", 0, 0.3575, 0.0379]], "relaxed_in": "r²SCAN", "starting_structure": "a guess, made by putting other elements into another crystal's structure, and relaxing or resizing it with learned potentials"}, "ground_state": {"method": "r²SCAN", "program": "our DFT code", "energy_above_hull_meV_per_atom": 18, "magnetic_order": "none"}, "notes_on_the_results": {"notes": ["Part of Y 4d lies far down, among the s bands, which pull its lower mark down to −8.6 eV, so that isn't given as a value.", "Within 1.5 eV of the Fermi level the density of states, per eV and atom and averaged over about 0.1 eV, is highest (0.84) at +1.45 eV. Within 1.5 eV of the Fermi level it is lowest (0.100) at the lower end of that range."]}, "run_times": {"this_property": ["Our DFT code, r²SCAN single point with density of states (22 atoms, 243 k-points, 1,156-point k-mesh for the density of states): 3.0 min on 16 vCPUs (Intel Xeon)."]}}